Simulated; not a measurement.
{"series": "Vacancies, alone or with a guest, diffusing along the Σ3 (111)[1-10] symmetric tilt boundary of IrAl (CsCl type)", "what_changes": "the moving element", "about": "These values are gathered from the members' own records, and the series may have further members that aren't given here. A pair of members is compared in the methods that have both. The methods disagree on it if two put it in opposite orders, each by more than any stated margin, and it's otherwise too close to tell if one is within that margin. Signs are counted likewise. A percentage is null where the mean size is within the margin. Agreement between methods doesn't show that they're right.", "quantities": [{"quantity": "migration barrier in the easiest direction, in eV", "methods_and_checks": [{"for": ["Mg in place of Al, with one Al vacancy", "the Al vacancy", "Si in place of Al, with one Al vacancy", "P in place of Al, with one Al vacancy", "S in place of Al, with one Al vacancy", "S in place of Ir, with one Ir vacancy", "Cl in place of Al, with one Al vacancy", "Cl in place of Ir, with one Ir vacancy", "Ti in place of Al, with one Al vacancy", "Ni in place of Al, with one Al vacancy", "Cu in place of Al, with one Al vacancy", "Zn in place of Al, with one Al vacancy", "Ge in place of Al, with one Al vacancy", "Zr in place of Al, with one Al vacancy", "Nb in place of Al, with one Al vacancy", "Mo in place of Al, with one Al vacancy", "Ru in place of Al, with one Al vacancy", "Ag in place of Al, with one Al vacancy", "Sn in place of Al, with one Al vacancy", "Ta in place of Al, with one Al vacancy", "W in place of Al, with one Al vacancy", "the Ir vacancy"], "about": "r²SCAN forms and saddles in the DFT code, from a learned potential's search, with the other methods as single points on those structures, scaled to their own lattices. They're at 0 K, with one defect in a small periodic cell. Each migration barrier counts from the lowest state in its own cell, so a boundary that binds the mover can have a higher one than the crystal and still carry more. A migration barrier leaves out the cost of forming the defect. Antisites weren't sought beside a guest, while one of the host's own defects stands for any small group that was found with that atom less or more. Too few measurements could be compared to pass or fail our migration barriers in conducting compounds. The mean error of r²SCAN was 1.56 eV for 3 loosely measured activation energies of guests in films of TiN (205% of their size, with all of ours too high). Such measurements disagree widely, and a film may have open gaps between its grains."}, {"for": ["Cr in place of Al, with one Al vacancy", "Mn in place of Al, with one Al vacancy", "Co in place of Al, with one Al vacancy"], "about": "r²SCAN forms and saddles in the DFT code, from a learned potential's search, with the other methods as single points on those structures, scaled to their own lattices. They're at 0 K, with one defect in a small periodic cell. Each migration barrier counts from the lowest state in its own cell, so a boundary that binds the mover can have a higher one than the crystal and still carry more. A migration barrier leaves out the cost of forming the defect. Antisites weren't sought beside a guest, while one of the host's own defects stands for any small group that was found with that atom less or more. Too few measurements could be compared to pass or fail our migration barriers in conducting compounds. The mean error of r²SCAN was 1.56 eV for 3 loosely measured activation energies of guests in films of TiN (205% of their size, with all of ours too high). Such measurements disagree widely, and a film may have open gaps between its grains."}], "members": [{"member": "Mg in place of Al, with one Al vacancy", "r²SCAN": 1.48, "PBEsol": 1.56}, {"member": "the Al vacancy"}, {"member": "Si in place of Al, with one Al vacancy", "r²SCAN": 1.88, "RPBE": 1.69}, {"member": "P in place of Al, with one Al vacancy", "r²SCAN": 1.81, "RPBE": 1.57}, {"member": "S in place of Al, with one Al vacancy"}, {"member": "S in place of Ir, with one Ir vacancy", "note": "For S in place of Ir, with one Ir vacancy, at the boundary: its route along [1-10] passes a form with an atom on another element's site, and such routes weren't sought systematically. At the boundary a lone Ir vacancy's lowest route passes through antisites in r²SCAN. Those weren't sought systematically beside the guest, so the guest's barrier may be too high, and its values don't compare with that vacancy's. In the perfect crystal a lone Ir vacancy's lowest route passes through antisites in r²SCAN. Those weren't sought systematically beside the guest, so the guest's barrier may be too high, and its values don't compare with that vacancy's.", "r²SCAN": 2.05, "PBEsol": 2.18, "RPBE": 1.85}, {"member": "Cl in place of Al, with one Al vacancy", "PBEsol": 1.5}, {"member": "Cl in place of Ir, with one Ir vacancy", "note": "At the boundary a lone Ir vacancy's lowest route passes through antisites in r²SCAN. Those weren't sought systematically beside the guest, so the guest's barrier may be too high, and its values don't compare with that vacancy's. In the perfect crystal a lone Ir vacancy's lowest route passes through antisites in r²SCAN. Those weren't sought systematically beside the guest, so the guest's barrier may be too high, and its values don't compare with that vacancy's.", "r²SCAN": 3.22, "PBEsol": 3.1, "RPBE": 2.98}, {"member": "Ti in place of Al, with one Al vacancy", "r²SCAN": 1.8, "PBEsol": 1.82}, {"member": "Cr in place of Al, with one Al vacancy", "PBEsol": 1.43}, {"member": "Mn in place of Al, with one Al vacancy", "r²SCAN": 1.38}, {"member": "Co in place of Al, with one Al vacancy", "note": "For Co in place of Al, with one Al vacancy, at the boundary: it probably lies lower just beyond the searched zone, so it may not stay at the boundary."}, {"member": "Ni in place of Al, with one Al vacancy"}, {"member": "Cu in place of Al, with one Al vacancy"}, {"member": "Zn in place of Al, with one Al vacancy"}, {"member": "Ge in place of Al, with one Al vacancy", "r²SCAN": 1.34, "PBEsol": 1.42}, {"member": "Zr in place of Al, with one Al vacancy", "PBEsol": 2.07, "RPBE": 1.85}, {"member": "Nb in place of Al, with one Al vacancy", "RPBE": 2.06}, {"member": "Mo in place of Al, with one Al vacancy", "r²SCAN": 2.14, "PBEsol": 2.09, "RPBE": 1.85}, {"member": "Ru in place of Al, with one Al vacancy", "note": "For Ru in place of Al, with one Al vacancy, at the boundary: the final single point at its highest point along [1-10] is magnetic, which lowers it by 0.08 eV in r²SCAN, and it wasn't relaxed in that state.", "r²SCAN": 1.73, "PBEsol": 1.91}, {"member": "Ag in place of Al, with one Al vacancy", "r²SCAN": 1.9, "RPBE": 1.72}, {"member": "Sn in place of Al, with one Al vacancy", "PBEsol": 1.82}, {"member": "Ta in place of Al, with one Al vacancy", "r²SCAN": 2.46, "PBEsol": 2.35, "RPBE": 2.14}, {"member": "W in place of Al, with one Al vacancy", "r²SCAN": 2.09, "PBEsol": 2.03, "RPBE": 1.8}, {"member": "the Ir vacancy", "r²SCAN": 2.0, "PBEsol": 2.01}]}, {"quantity": "segregation energy of the lowest state, in eV (negative where it's bound)"}, {"quantity": "migration barrier in the easiest direction less the perfect crystal's, in eV", "methods_and_checks": [{"for": ["Mg in place of Al, with one Al vacancy", "the Al vacancy", "Si in place of Al, with one Al vacancy", "P in place of Al, with one Al vacancy", "S in place of Al, with one Al vacancy", "S in place of Ir, with one Ir vacancy", "Cl in place of Al, with one Al vacancy", "Cl in place of Ir, with one Ir vacancy", "Ti in place of Al, with one Al vacancy", "Ni in place of Al, with one Al vacancy", "Cu in place of Al, with one Al vacancy", "Zn in place of Al, with one Al vacancy", "Ge in place of Al, with one Al vacancy", "Zr in place of Al, with one Al vacancy", "Nb in place of Al, with one Al vacancy", "Mo in place of Al, with one Al vacancy", "Ru in place of Al, with one Al vacancy", "Ag in place of Al, with one Al vacancy", "Sn in place of Al, with one Al vacancy", "Ta in place of Al, with one Al vacancy", "W in place of Al, with one Al vacancy", "the Ir vacancy"], "about": "r²SCAN forms and saddles in the DFT code, from a learned potential's search, with the other methods as single points on those structures, scaled to their own lattices. They're at 0 K, with one defect in a small periodic cell. Each migration barrier counts from the lowest state in its own cell, so a boundary that binds the mover can have a higher one than the crystal and still carry more. A migration barrier leaves out the cost of forming the defect. Antisites weren't sought beside a guest, while one of the host's own defects stands for any small group that was found with that atom less or more. Too few measurements could be compared to pass or fail our migration barriers in conducting compounds. The mean error of r²SCAN was 1.56 eV for 3 loosely measured activation energies of guests in films of TiN (205% of their size, with all of ours too high). Such measurements disagree widely, and a film may have open gaps between its grains."}, {"for": ["Cr in place of Al, with one Al vacancy", "Mn in place of Al, with one Al vacancy", "Co in place of Al, with one Al vacancy"], "about": "r²SCAN forms and saddles in the DFT code, from a learned potential's search, with the other methods as single points on those structures, scaled to their own lattices. They're at 0 K, with one defect in a small periodic cell. Each migration barrier counts from the lowest state in its own cell, so a boundary that binds the mover can have a higher one than the crystal and still carry more. A migration barrier leaves out the cost of forming the defect. Antisites weren't sought beside a guest, while one of the host's own defects stands for any small group that was found with that atom less or more. Too few measurements could be compared to pass or fail our migration barriers in conducting compounds. The mean error of r²SCAN was 1.56 eV for 3 loosely measured activation energies of guests in films of TiN (205% of their size, with all of ours too high). Such measurements disagree widely, and a film may have open gaps between its grains."}]}, {"quantity": "activation energy of that mover's dilute flux in the easiest direction less the perfect crystal's, in eV (with the segregation energy counted)", "methods_and_checks": [{"for": ["Mg in place of Al, with one Al vacancy", "S in place of Al, with one Al vacancy", "S in place of Ir, with one Ir vacancy", "Cl in place of Al, with one Al vacancy", "Cl in place of Ir, with one Ir vacancy", "Ni in place of Al, with one Al vacancy", "Cu in place of Al, with one Al vacancy", "Zn in place of Al, with one Al vacancy", "Ru in place of Al, with one Al vacancy", "Ag in place of Al, with one Al vacancy", "the Ir vacancy"], "about": "r²SCAN forms and saddles in the DFT code, from a learned potential's search, with the other methods as single points on those structures, scaled to their own lattices. They're at 0 K, with one defect in a small periodic cell. Each migration barrier counts from the lowest state in its own cell, so a boundary that binds the mover can have a higher one than the crystal and still carry more. A migration barrier leaves out the cost of forming the defect. Antisites weren't sought beside a guest, while one of the host's own defects stands for any small group that was found with that atom less or more. Too few measurements could be compared to pass or fail our migration barriers in conducting compounds. The mean error of r²SCAN was 1.56 eV for 3 loosely measured activation energies of guests in films of TiN (205% of their size, with all of ours too high). Such measurements disagree widely, and a film may have open gaps between its grains. The perfect crystal's energy, from which a segregation energy counts, is corrected to a cell of 432 sites, by r²SCAN's change there, in every method. "}, {"for": ["the Al vacancy", "Si in place of Al, with one Al vacancy", "P in place of Al, with one Al vacancy", "Ti in place of Al, with one Al vacancy", "Ge in place of Al, with one Al vacancy", "Zr in place of Al, with one Al vacancy", "Nb in place of Al, with one Al vacancy", "Mo in place of Al, with one Al vacancy", "Sn in place of Al, with one Al vacancy", "Ta in place of Al, with one Al vacancy", "W in place of Al, with one Al vacancy"], "about": "r²SCAN forms and saddles in the DFT code, from a learned potential's search, with the other methods as single points on those structures, scaled to their own lattices. They're at 0 K, with one defect in a small periodic cell. Each migration barrier counts from the lowest state in its own cell, so a boundary that binds the mover can have a higher one than the crystal and still carry more. A migration barrier leaves out the cost of forming the defect. Antisites weren't sought beside a guest, while one of the host's own defects stands for any small group that was found with that atom less or more. Too few measurements could be compared to pass or fail our migration barriers in conducting compounds. The mean error of r²SCAN was 1.56 eV for 3 loosely measured activation energies of guests in films of TiN (205% of their size, with all of ours too high). Such measurements disagree widely, and a film may have open gaps between its grains. "}, {"for": ["Cr in place of Al, with one Al vacancy", "Mn in place of Al, with one Al vacancy", "Co in place of Al, with one Al vacancy"], "about": "r²SCAN forms and saddles in the DFT code, from a learned potential's search, with the other methods as single points on those structures, scaled to their own lattices. They're at 0 K, with one defect in a small periodic cell. Each migration barrier counts from the lowest state in its own cell, so a boundary that binds the mover can have a higher one than the crystal and still carry more. A migration barrier leaves out the cost of forming the defect. Antisites weren't sought beside a guest, while one of the host's own defects stands for any small group that was found with that atom less or more. Too few measurements could be compared to pass or fail our migration barriers in conducting compounds. The mean error of r²SCAN was 1.56 eV for 3 loosely measured activation energies of guests in films of TiN (205% of their size, with all of ours too high). Such measurements disagree widely, and a film may have open gaps between its grains. The perfect crystal's energy, from which a segregation energy counts, is corrected to a cell of 432 sites, by r²SCAN's change there, in every method. "}]}]}